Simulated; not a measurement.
{"formula": "Sr4AlTaO8", "space_group": "Cmmm", "property": "pair of antisites", "of": {"defect": "Al and Ta on each other's sites", "charge": 0}, "method": {"name": "r²SCAN supercell, relaxed in a fixed cell", "program": "dft", "known_error": "It wasn't checked against measurement; in our tests larger cells changed it by up to 0.52 eV, and may change it by more where the two atoms aren't neighbours or leave their sites."}, "notes": ["Two nearby atoms of unlike elements, from among Al, Sr and Ta, were exchanged in a supercell of 84 atoms that repeats every 10.9 Å, and all atoms were relaxed in the fixed cell.", "Only the neutral defect was calculated, though in a crystal with a gap a charged one may cost less.", "An element's sites are numbered in the order in which the structure lists them.", "The values leave out spin–orbit coupling.", "The remaining notes are on the crystal's structure and ground state.", "In a wide-gap oxide of Ti, V, Nb, Ta, Mo or W, the gap in r²SCAN is typically 0 to 15% below the measured edge of absorption, by our tests."], "values": {"energy_to_exchange_two_nearby_atoms_eV": 0.6}, "structure": {"cell": {"a": 5.476, "b": 12.657, "c": 5.464}, "sites": [["Sr", "4i", 0, 0.3502, 0], ["Sr", "4j", 0, 0.1448, 0.5], ["Al", "2a", 0, 0, 0], ["Ta", "2c", 0.5, 0, 0.5], ["O", "4i", 0, 0.1555, 0], ["O", "4j", 0, 0.3405, 0.5], ["O", "8o", 0.2461, 0, 0.2469]], "relaxed_in": "r²SCAN", "starting_structure": "a guess, made by putting other elements into another crystal's structure, and relaxing or resizing it with learned potentials"}, "ground_state": {"method": "r²SCAN", "program": "dft", "energy_above_hull_meV_per_atom": 0, "magnetic_order": "none"}, "notes_on_the_results": {"notes": ["The cheapest pair is Al–Ta (3.87 Å), whose exchange takes 0.60 eV.", "The mean distance to the atoms that were nearest to each site goes from 1.93 to 1.97 Å with Ta on Al's site (6 O) and from 1.98 to 1.95 Å with Al on Ta's site (6 O).", "The crystal's gap in r²SCAN is 3.93 eV, and the swap leaves no level deep in it, and no free electrons or holes. Its empty levels lie down to about 0.2 eV under the conduction band.", "A learned potential (PET-OMat) gave DFT its first guess, and found no other low minimum by pushing the atoms around this pair, leaving aside any in which it goes back. Further pairs were relaxed only with that potential, which puts Al–Sr1 (3.33 Å), Sr1–Ta (3.33 Å), Al–Sr2 (3.29 Å) and Sr2–Ta (3.30 Å) higher, though it can misrank them."]}, "run_times": {"this_property": ["The learned potential PET-OMat, relaxations of a supercell with an antisite pair (84 atoms, 5 defect positions): 86 s on 16 vCPUs (AMD EPYC).", "r²SCAN relaxation in a fixed cell, 2 runs (84 atoms, 8 k-points, 5 steps): 35 to 39 s each on 16 vCPUs (AMD EPYC).", "r²SCAN single point, 3 runs (84 atoms): from 27 s (16 k-points) to 48 s (8 k-points, spin-polarised) on 16 vCPUs (AMD EPYC), summing to 1.9 min.", "r²SCAN single point, 2 runs (14 atoms): 7 s (48 k-points) and 8 s (96 k-points) on 4 vCPUs (AMD EPYC).", "Together these used 75 vCPU-minutes.", "Its runs, timed or not, include those on the perfect crystal."]}}